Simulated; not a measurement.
{"series": "added HF (1 for each (1×1) cell), on bare (10-10) faces of the class: nitride", "what_changes": "the material, and with it the slab's cell and thickness", "about": "These values are gathered from the members' own records, and the series may have further members that aren't given here. A pair of members is compared in the methods that have both. The methods disagree on it if two put it in opposite orders, each by more than any stated margin, and it's otherwise too close to tell if one is within that margin. Signs are counted likewise. A percentage is null where the mean size is within the margin. Agreement between methods doesn't show that they're right.", "quantities": [{"quantity": "the mean energy of HF(g) → HF(surface, split or whole), in eV", "methods_and_checks": ["r²SCAN+rVV10, on the lowest structures that a search on learned potentials and DFT's relaxations found. A mean or a change counts from the starting surface. RPBE, rev-vdW-DF2 and HSE06 are single points on the r²SCAN+rVV10 structures and lattice, and of those only rev-vdW-DF2 has dispersion. The cell keeps the untreated lattice, so a modified layer can be strained. Energies have no zero-point, thermal or spin–orbit terms, and none is a barrier. These values haven't been checked against measurements."], "members": [{"member": "bare AlN(10-10), at 6.5 per nm²", "note": "The added atoms lie on the surface, and break none of its back bonds. Still whole: 0 of the 6 HF.", "r²SCAN+rVV10": -3.69, "RPBE": -3.09, "rev-vdW-DF2": -3.42, "HSE06": -3.44}, {"member": "bare GaN(10-10), at 6.1 per nm²", "note": "The added atoms lie on the surface, and break none of its back bonds. Still whole: 0 of the 6 HF.", "r²SCAN+rVV10": -2.85, "RPBE": -2.25, "rev-vdW-DF2": -2.57, "HSE06": -2.62}], "agreement": {"margin": 0.03, "all methods": {"on_each_member's_sign": {"agree": 2, "disagree": 0}, "on_each_pair's_order": {"agree": 1, "disagree": 0}}, "RPBE against r²SCAN+rVV10": {"on_each_member's_sign": {"agree": 2, "disagree": 0}, "on_each_pair's_order": {"agree": 1, "disagree": 0}, "mean_difference": 0.6, "mean_absolute_difference_as_percent_of_the_mean_size": 18.3, "mean_absolute_difference_in_changes_between_members_as_percent_of_their_mean_size": 0.0}, "rev-vdW-DF2 against r²SCAN+rVV10": {"on_each_member's_sign": {"agree": 2, "disagree": 0}, "on_each_pair's_order": {"agree": 1, "disagree": 0}, "mean_difference": 0.275, "mean_absolute_difference_as_percent_of_the_mean_size": 8.4, "mean_absolute_difference_in_changes_between_members_as_percent_of_their_mean_size": 1.2}, "HSE06 against r²SCAN+rVV10": {"on_each_member's_sign": {"agree": 2, "disagree": 0}, "on_each_pair's_order": {"agree": 1, "disagree": 0}, "mean_difference": 0.24, "mean_absolute_difference_as_percent_of_the_mean_size": 7.3, "mean_absolute_difference_in_changes_between_members_as_percent_of_their_mean_size": 2.4}}}, {"quantity": "the rise of the vacuum level over the slab's inside, in eV", "methods_and_checks": ["r²SCAN+rVV10, on the lowest structures that a search on learned potentials and DFT's relaxations found. A mean or a change counts from the starting surface. RPBE, rev-vdW-DF2 and HSE06 are single points on the r²SCAN+rVV10 structures and lattice, and of those only rev-vdW-DF2 has dispersion. The cell keeps the untreated lattice, so a modified layer can be strained. Energies have no zero-point, thermal or spin–orbit terms, and none is a barrier. These values haven't been checked against measurements."], "members": [{"member": "bare AlN(10-10), at 6.5 per nm²", "r²SCAN+rVV10": 2.24, "RPBE": 2.23, "rev-vdW-DF2": 2.11, "HSE06": 2.42}, {"member": "bare GaN(10-10), at 6.1 per nm²", "r²SCAN+rVV10": 1.93, "RPBE": 1.93, "rev-vdW-DF2": 1.81, "HSE06": 2.15}], "agreement": {"margin": 0.03, "all methods": {"on_each_member's_sign": {"agree": 2, "disagree": 0}, "on_each_pair's_order": {"agree": 1, "disagree": 0}}, "RPBE against r²SCAN+rVV10": {"on_each_member's_sign": {"agree": 2, "disagree": 0}, "on_each_pair's_order": {"agree": 1, "disagree": 0}, "mean_difference": -0.005, "mean_absolute_difference_as_percent_of_the_mean_size": 0.2, "mean_absolute_difference_in_changes_between_members_as_percent_of_their_mean_size": 3.2}, "rev-vdW-DF2 against r²SCAN+rVV10": {"on_each_member's_sign": {"agree": 2, "disagree": 0}, "on_each_pair's_order": {"agree": 1, "disagree": 0}, "mean_difference": -0.125, "mean_absolute_difference_as_percent_of_the_mean_size": 6.0, "mean_absolute_difference_in_changes_between_members_as_percent_of_their_mean_size": 3.2}, "HSE06 against r²SCAN+rVV10": {"on_each_member's_sign": {"agree": 2, "disagree": 0}, "on_each_pair's_order": {"agree": 1, "disagree": 0}, "mean_difference": 0.2, "mean_absolute_difference_as_percent_of_the_mean_size": 9.6, "mean_absolute_difference_in_changes_between_members_as_percent_of_their_mean_size": 12.9}}}]}